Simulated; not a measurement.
{"property": "nucleation of a metal on a surface: a small cluster, flat against heaped", "metal": "Mn", "atoms": 2, "substrate": "bare GaN(10-10)", "series": ["Mn clusters on bare GaN(10-10), by the number of atoms", "Clusters of 2 atoms on bare GaN(10-10), by the metal", "Clusters of 2 Mn atoms, by the substrate"], "slab": "The slab was cut from the bulk crystal, with 4 bilayers and a bare, relaxed back. The lowest 2 are held. Its cell has 96 atoms.", "method": "Plane-wave PAW DFT, with a dipole correction, a 2×2 k-mesh and 0.03 eV of Gaussian smearing, from which the energies are extrapolated to none. r²SCAN+rVV10 (cutoff 510 eV) chose the structures. PBEsol (510 eV) and rev-vdW-DF2 (510 eV) relaxed those again wherever they give a value, with no wider search. All are on r²SCAN+rVV10's lattice. HSE06+D3(BJ) (510 eV) gives single points on r²SCAN+rVV10's structures. In the DFT code each final energy had a search for lower electronic states with collinear spins, which doesn't try every magnetic order. There is no spin–orbit, zero-point or thermal term, and no vibrations were calculated. The free atom is in each method's lowest state, which needn't be the real atom's.", "search": "The learned potentials PET-MAD-S v1.6.0 and PET-OMat-S v1.0.0 (with D3) and a third one relaxed 350 random, grown and altered starts, and any that split or came within 4.3 Å of its periodic image was dropped. r²SCAN+rVV10 at 450 eV on a 1×1 k-mesh shifted off Γ began to relax 13 of their low structures, and went on with 7, of which 2 had the full settings. A potential also chose some of the relaxations' steps, but every structure here ends on DFT's own forces (at most 0.06 eV/Å, or 0.08 in the other relaxed methods).", "definitions": "A cluster is heaped if an atom sits on top of others, or stands over 1.2 Å above one and clearly further from the slab, so an upright one counts. Any other is called flat, and can be tilted, puckered or even three-dimensional. Either may be a saddle. One under which a bond of the slab has parted counts apart, as reacted. Reactions, alloying and defects weren't searched for. But for their difference, the energies are of the lower of flat and heaped, and a positive binding is a gain.", "known_errors": "This method missed our own marks against measurements. In r²SCAN+rVV10, dimers' binding on metals had a median error of 47% (0.09 eV; always guessing the measured median gives 34%), too strong in 6 of 14, with the right sign in 10 of 11 changes over 0.1 eV. Lone atoms' binding, nearly all on metals, had a median error of 26% (0.53 eV; always guessing the measured median gives 15%), too strong in 21 of 26, with the right sign in 48 of 62 changes over 0.1 eV. Whether the flat cluster of six is the lower gave the observed wetting in 50 of 59 pairs, and wrongly said 'wets' in 9 and 'does not wet' in 0, while guessing that metals alone are wetted gets 50. No nitride, silica or passivated face was among these. A search of twice the effort from another seed, on 25 random pairs of this sort, ended over 0.1 eV lower for 8 of 129 structures and as much higher for 1 (by at most 1.2 eV, or 11% of that one's binding against free atoms). It found 6 forms that the first hadn't, and missed 3. With a denser mesh (and a metal one layer thicker) or a wider sheet, the binding per atom of 12 clusters of four against free atoms moved by at most 0.09 eV (2%). Heaped less flat moved by at most 0.11 eV (10% of its mean size), but for one case whose new search missed the lowest heap, by 2.0 eV.", "doubts": ["Some of these results are doubtful; see the notes after them."], "energies_eV": {"heaped less flat, for the whole cluster (positive if flat is lower)": {"r²SCAN+rVV10": 1.77, "rev-vdW-DF2": 1.58, "HSE06+D3(BJ)": 1.51}, "binding per atom, against lone adatoms": {"r²SCAN+rVV10": 0.08, "PBEsol": 0.28, "rev-vdW-DF2": 0.19, "HSE06+D3(BJ)": -0.01}, "binding of the last atom, against a lone adatom": {"r²SCAN+rVV10": 0.16, "PBEsol": 0.57, "rev-vdW-DF2": 0.38, "HSE06+D3(BJ)": -0.02}, "binding per atom, against free atoms": {"r²SCAN+rVV10": 2.59, "PBEsol": 2.8, "rev-vdW-DF2": 2.52, "HSE06+D3(BJ)": 2.23}}, "agreement_on_the_sign": {"heaped less flat, for the whole cluster (positive if flat is lower)": "all 3 methods agree", "binding per atom, against lone adatoms": "too close to tell, as a value is within 0.04 eV of zero"}, "changes_of_form": ["In PBEsol the heaped cluster became flat."], "structures_in_r²SCAN+rVV10": {"surface_cell_ang": [[10.85, 0.0], [-4.94, 9.09]], "flat": {"shape": "a line", "raised_atoms": 0, "distances_between_neighbours_ang": [2.72], "each_atom's_nearest_in_the_slab_ang": ["N 2.04", "N 2.04"], "heights_over_the_clean_slab's_highest_atom_but_H_ang": [1.68, 1.68], "largest_move_of_a_slab_atom_but_H_ang": 0.37, "bader_charge_e": 1.01, "atoms'_Hirshfeld_moments_muB": [4.6, -4.6], "moment_of_the_cell_muB": 0.0, "highest_filled_and_lowest_empty_level_on_the_mesh_from_the_vacuum_eV": [-4.45, -3.4], "binding_within_the_cluster_lifted_off_and_frozen_eV": 0.57, "binding_of_that_frozen_cluster_to_the_slab_eV": 4.61, "distance_to_its_periodic_image_ang": 8.6, "atoms_from_its_middle_ang": ["Mn 1.19 0.65 0.00", "Mn -1.19 -0.65 0.00"], "nearest_slab_atoms_ang": ["N 1.96 -0.31 -1.63", "N -0.81 -1.81 -1.63", "Ga -2.38 1.07 -1.57", "Ga 0.40 2.58 -1.57", "Ga 0.25 -0.47 -2.60", "Ga 3.10 1.04 -2.53", "Ga -2.56 -2.03 -2.53", "N -0.66 1.21 -2.58"]}, "heaped": {"shape": "a line", "raised_atoms": 1, "distances_between_neighbours_ang": [2.6], "each_atom's_nearest_in_the_slab_ang": ["N 4.17", "N 1.98"], "heights_over_the_clean_slab's_highest_atom_but_H_ang": [3.97, 1.67], "largest_move_of_a_slab_atom_but_H_ang": 0.48, "bader_charge_e": 0.7, "atoms'_Hirshfeld_moments_muB": [4.8, -4.6], "moment_of_the_cell_muB": 0.0, "highest_filled_and_lowest_empty_level_on_the_mesh_from_the_vacuum_eV": [-3.69, -2.9], "binding_within_the_cluster_lifted_off_and_frozen_eV": 0.61, "binding_of_that_frozen_cluster_to_the_slab_eV": 2.8, "distance_to_its_periodic_image_ang": 9.9, "atoms_from_its_middle_ang": ["Mn 0.61 -0.01 1.15", "Mn -0.61 0.01 -1.15"], "nearest_slab_atoms_ang": ["N -0.26 -1.02 -2.81", "Ga -1.80 1.83 -2.61", "Ga 0.87 0.33 -3.72", "Ga -2.00 -1.22 -3.69", "N -0.09 1.99 -3.73"]}}, "states_in_HSE06+D3(BJ)": {"flat": {"moment_of_the_cell_muB": 0.0, "highest_filled_and_lowest_empty_level_on_the_mesh_from_the_vacuum_eV": [-4.5, -2.93]}, "heaped": {"moment_of_the_cell_muB": 0.0, "highest_filled_and_lowest_empty_level_on_the_mesh_from_the_vacuum_eV": [-3.77, -2.42]}, "clean slab": {"band_edges_from_the_vacuum_on_a_2x2_mesh_through_Gamma_eV": [-6.27, -3.46]}, "D3's_part_of_heaped_less_flat_which_can_jump_with_coordination_eV": 0.2}, "lone_adatom": {"binding_against_the_free_atom_eV": {"r²SCAN+rVV10": 2.51, "PBEsol": 2.52, "rev-vdW-DF2": 2.33, "HSE06+D3(BJ)": 2.24}, "in_r²SCAN+rVV10": {"each_atom's_nearest_in_the_slab_ang": ["N 2.02"], "heights_over_the_clean_slab's_highest_atom_but_H_ang": [1.67], "largest_move_of_a_slab_atom_but_H_ang": 0.43, "bader_charge_e": 0.63, "atoms'_Hirshfeld_moments_muB": [5.0], "moment_of_the_cell_muB": 5.0, "highest_filled_and_lowest_empty_level_on_the_mesh_from_the_vacuum_eV": [-4.69, -3.42]}}, "free_atom's_unpaired_electrons": {"r²SCAN+rVV10": 5.0, "PBEsol": 5.0, "rev-vdW-DF2": 5.0, "HSE06+D3(BJ)": 5.0}, "clean_slab_in_r²SCAN+rVV10": {"band_edges_from_the_vacuum_on_a_2x2_mesh_through_Gamma_eV": [-5.87, -3.91]}, "notes_on_the_results": {"doubts": ["The lone adatom is only metastable. A separate search found one that stretches or opens a bond of the surface, and is more strongly bound by 0.60 eV in r²SCAN+rVV10 (19% of its binding)."]}, "run_times": ["relaxations with a learned potential, and not DFT, 5 runs (97 to 98 atoms): 1 to 8 s each on one shared H100.", "search for a cluster's structures on the learned potential PET-MAD-S v1.6.0, 2 runs (97 to 98 atoms): 332 to 379 s each on 8 vCPUs (AMD EPYC).", "search for a cluster's structures on the learned potential PET-OMat-S v1.0.0, 2 runs (97 to 98 atoms): 217 to 300 s each on 8 vCPUs (AMD EPYC, Intel Xeon).", "r²SCAN+rVV10 points of a first look at a cluster, in the DFT code, 9 runs (97 to 98 atoms): 190 to 322 s each on 8 vCPUs (AMD EPYC 9755, Intel Xeon).", "r²SCAN+rVV10 points of a first look at a cluster (first steps chosen on PET-MAD-S v1.6.0, corrected to them), in the DFT code, 3 runs (97 to 98 atoms): 199 to 333 s each on 8 vCPUs (AMD EPYC 9755, Intel Xeon).", "r²SCAN+rVV10 points of a first look at a cluster (first steps chosen on PET-OMat-S v1.0.0, corrected to them), in the DFT code, 9 runs (97 to 98 atoms): 232 to 403 s each on 8 vCPUs (AMD EPYC 9755, Intel Xeon).", "r²SCAN+rVV10 points that relax a cluster, in the DFT code, 4 runs (97 to 98 atoms): 79 to 212 s each on 8 vCPUs (AMD EPYC 9755).", "r²SCAN+rVV10 points that relax a cluster (first steps chosen on PET-OMat-S v1.0.0, corrected to them), in the DFT code, 5 runs (97 to 98 atoms): 86 to 1,371 s each on 8 vCPUs (AMD EPYC 9755).", "r²SCAN+rVV10 points that relax a cluster, with the search for lower states (first steps chosen on PET-OMat-S v1.0.0, corrected to them), in the DFT code, 2 runs (98 atoms): 526 to 627 s each on 16 vCPUs (Intel Xeon).", "PBEsol points that relax a cluster, with the search for lower states (first steps chosen on PET-OMat-S v1.0.0, corrected to them), in the DFT code, 2 runs (98 atoms): 451 to 2,621 s each on 16 vCPUs (Intel Xeon).", "rev-vdW-DF2 points that relax a cluster, with the search for lower states (first steps chosen on PET-OMat-S v1.0.0, corrected to them), in the DFT code, 2 runs (98 atoms): 341 to 610 s each on 16 vCPUs (AMD EPYC, Intel Xeon).", "HSE06+D3(BJ) single point of a cluster on its slab, with the search for lower states, in the DFT code, 3 runs (97 to 98 atoms): 1,191 to 2,016 s each on 32 vCPUs (AMD EPYC 9755, Intel Xeon).", "r²SCAN+rVV10 single points of a cluster lifted off its slab, with the search for lower states, in the DFT code, 2 runs (2 atoms): 103 to 198 s each on 8 vCPUs (AMD EPYC, AMD EPYC 9755).", "PBEsol points that relax a cluster, with the search for lower states, in the DFT code, 2 runs (97 to 98 atoms): 255 to 268 s each on 16 vCPUs (AMD EPYC, Intel Xeon 6975P-C).", "r²SCAN+rVV10 relaxation of a clean slab (96 atoms): 117 s on 16 vCPUs (AMD EPYC).", "test of whether clusters break a slab's bonds, on the learned potential PET-MAD-S v1.6.0 (100 atoms): 248 s on 4 vCPUs (AMD EPYC).", "test of whether clusters break a slab's bonds, on the learned potential PET-OMat-S v1.0.0 (100 atoms): 158 s on 4 vCPUs (AMD EPYC).", "drawing of a cluster's random starts, 14 runs (97 to 102 atoms): 2 to 5 s each on 4 vCPUs (AMD EPYC).", "r²SCAN+rVV10 points that relax a cluster (first steps chosen on PET-MAD-S v1.6.0, corrected to them), in the DFT code, 2 runs (97 atoms): 402 to 745 s each on 8 vCPUs (AMD EPYC 9755).", "r²SCAN+rVV10 points that relax a cluster, with the search for lower states, in the DFT code (97 atoms): 498 s on 16 vCPUs (Intel Xeon).", "PBEsol relaxation of a clean slab, 2 runs (96 atoms): 19 to 77 s each on 16 vCPUs (AMD EPYC).", "rev-vdW-DF2 relaxation of a clean slab, 2 runs (96 atoms): 31 to 127 s each on 16 vCPUs (AMD EPYC).", "rev-vdW-DF2 points that relax a cluster, with the search for lower states, in the DFT code (97 atoms): 313 s on 16 vCPUs (Intel Xeon 6975P-C).", "r²SCAN+rVV10 single point of a clean slab, with the search for lower states, in the DFT code (96 atoms): 79 s on 16 vCPUs (AMD EPYC).", "r²SCAN+rVV10 states of a free atom in the DFT code (1 atoms): 39 s on 8 vCPUs (AMD EPYC).", "r²SCAN+rVV10 single point of a clean slab, for its band edges, in the DFT code (96 atoms): 9 s on one H200.", "PBEsol single point of a clean slab, with the search for lower states, in the DFT code (96 atoms): 59 s on 16 vCPUs (AMD EPYC).", "PBEsol states of a free atom in the DFT code (1 atoms): 24 s on 8 vCPUs (Intel Xeon).", "rev-vdW-DF2 single point of a clean slab, with the search for lower states, in the DFT code (96 atoms): 70 s on 16 vCPUs (AMD EPYC).", "rev-vdW-DF2 states of a free atom in the DFT code (1 atoms): 78 s on 8 vCPUs (Intel Xeon).", "HSE06+D3(BJ) single point of a clean slab, with the search for lower states, in the DFT code (96 atoms): 40 s on one H100.", "HSE06+D3(BJ) states of a free atom in the DFT code (1 atoms): 58 s on 8 vCPUs (Intel Xeon).", "HSE06+D3(BJ) single point of a clean slab, for its band edges, in the DFT code (96 atoms): 11 s on one H100."]}